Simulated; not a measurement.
{"property": "nucleation of a metal on a surface: a small cluster, flat against heaped", "metal": "Rh", "atoms": 2, "substrate": "α-cristobalite SiO₂(101) with 4.9 single silanols per nm²", "series": ["Rh clusters on α-cristobalite SiO₂(101) with 4.9 single silanols per nm², by the number of atoms", "Clusters of 2 atoms on α-cristobalite SiO₂(101) with 4.9 single silanols per nm², by the metal", "Clusters of 2 Rh atoms, by the substrate"], "slab": "The slab was cut from the bulk crystal, with two sheets of tetrahedra. Its lowest layers are held at the bulk's places, and their cut bonds are capped with H. Its top was annealed with the learned potential PET-MAD-S 1.6, and r²SCAN+rVV10 then chose among several forms. Its cell has 112 atoms.", "method": "Plane-wave PAW DFT, with a dipole correction, a 2×2 k-mesh and 0.03 eV of Gaussian smearing, from which the energies are extrapolated to none. r²SCAN+rVV10 (cutoff 570 eV) chose the structures. PBEsol (510 eV) and rev-vdW-DF2 (510 eV) relaxed those again wherever they give a value, with no wider search. All are on r²SCAN+rVV10's lattice. HSE06+D3(BJ) (510 eV) gives single points on r²SCAN+rVV10's structures. In the DFT code each final energy had a search for lower electronic states with collinear spins, which doesn't try every magnetic order. There is no spin–orbit, zero-point or thermal term, and no vibrations were calculated. The free atom is in each method's lowest state, which needn't be the real atom's.", "search": "The learned potentials PET-MAD-S v1.6.0 and PET-OMat-S v1.0.0 (with D3) and a third one relaxed 350 random, grown and altered starts, and any that split or came within 4.3 Å of its periodic image was dropped. r²SCAN+rVV10 at 450 eV on a 1×1 k-mesh shifted off Γ began to relax 18 of their low structures, and went on with 8, of which 4 had the full settings. A potential also chose some of the relaxations' steps, but every structure here ends on DFT's own forces (at most 0.06 eV/Å, or 0.08 in the other relaxed methods).", "definitions": "A cluster is heaped if an atom sits on top of others, or stands over 1.2 Å above one and clearly further from the slab, so an upright one counts. Any other is called flat, and can be tilted, puckered or even three-dimensional. Either may be a saddle. One under which a bond of the slab has parted counts apart, as reacted. Reactions, alloying and defects weren't searched for. But for their difference, the energies are of the lower of flat and heaped, and a positive binding is a gain.", "known_errors": "This method missed our own marks against measurements. In r²SCAN+rVV10, dimers' binding on metals had a median error of 47% (0.09 eV; always guessing the measured median gives 34%), too strong in 6 of 14, with the right sign in 10 of 11 changes over 0.1 eV. Lone atoms' binding, nearly all on metals, had a median error of 26% (0.53 eV; always guessing the measured median gives 15%), too strong in 21 of 26, with the right sign in 48 of 62 changes over 0.1 eV. Whether the flat cluster of six is the lower gave the observed wetting in 50 of 59 pairs, and wrongly said 'wets' in 9 and 'does not wet' in 0, while guessing that metals alone are wetted gets 50. No nitride, silica or passivated face was among these. A search of twice the effort from another seed, on 25 random pairs of this sort, ended over 0.1 eV lower for 8 of 129 structures and as much higher for 1 (by at most 1.2 eV, or 11% of that one's binding against free atoms). It found 6 forms that the first hadn't, and missed 3. With a denser mesh (and a metal one layer thicker) or a wider sheet, the binding per atom of 12 clusters of four against free atoms moved by at most 0.09 eV (2%). Heaped less flat moved by at most 0.11 eV (10% of its mean size), but for one case whose new search missed the lowest heap, by 2.0 eV.", "doubts": ["Some of these results are doubtful; see the notes after them."], "energies_eV": {"heaped less flat, for the whole cluster (positive if flat is lower)": {"r²SCAN+rVV10": 0.1, "rev-vdW-DF2": 0.06, "HSE06+D3(BJ)": 0.0}, "binding per atom, against lone adatoms": {"r²SCAN+rVV10": 0.66, "rev-vdW-DF2": 0.81, "HSE06+D3(BJ)": 0.51}, "binding of the last atom, against a lone adatom": {"r²SCAN+rVV10": 1.32, "rev-vdW-DF2": 1.62, "HSE06+D3(BJ)": 1.03}, "energy per atom over the bulk metal": {"r²SCAN+rVV10": 3.86, "rev-vdW-DF2": 3.87}, "binding per atom, against free atoms": {"r²SCAN+rVV10": 1.93, "rev-vdW-DF2": 2.24, "HSE06+D3(BJ)": 1.5}}, "agreement_on_the_sign": {"heaped less flat, for the whole cluster (positive if flat is lower)": "too close to tell, as a value is within 0.05 eV of zero", "binding per atom, against lone adatoms": "all 3 methods agree"}, "changes_of_form": ["In PBEsol the flat cluster reacted with the surface."], "reacted_over_the_lowest_intact_in_r²SCAN+rVV10_eV": -1.04, "structures_in_r²SCAN+rVV10": {"surface_cell_ang": [[12.86, 0.0], [-2.05, 12.69]], "flat": {"shape": "a line", "raised_atoms": 0, "distances_between_neighbours_ang": [2.34], "each_atom's_nearest_in_the_slab_ang": ["H 2.07, O 2.24", "O 2.12, O 2.13, H 2.21, H 2.43"], "heights_over_the_clean_slab's_highest_atom_but_H_ang": [0.95, 0.14], "largest_move_of_a_slab_atom_but_H_ang": 0.76, "bader_charge_e": 0.06, "atoms'_Hirshfeld_moments_muB": [1.3, 0.6], "moment_of_the_cell_muB": 2.0, "highest_filled_and_lowest_empty_level_on_the_mesh_from_the_vacuum_eV": [-3.98, -3.15], "binding_within_the_cluster_lifted_off_and_frozen_eV": 2.37, "binding_of_that_frozen_cluster_to_the_slab_eV": 1.49, "distance_to_its_periodic_image_ang": 10.7, "atoms_from_its_middle_ang": ["Rh 1.08 -0.22 0.40", "Rh -1.08 0.22 -0.40"], "nearest_slab_atoms_ang": ["H -0.17 -1.78 -0.12", "O -1.04 -1.88 -0.69", "O -0.81 2.33 -0.33", "O 2.98 -1.07 -0.44", "H -0.04 2.31 0.26", "H 2.96 -2.04 -0.40", "H -3.62 1.23 -0.22", "O 1.99 0.51 -2.38", "Si -0.53 2.83 -1.89", "Si -0.79 -2.19 -2.29", "O -0.28 1.68 -3.01", "Si 3.22 -0.41 -1.93", "O -0.09 -1.02 -3.17", "O -3.55 -0.39 -2.40"]}, "heaped": {"shape": "a line", "raised_atoms": 1, "distances_between_neighbours_ang": [2.24], "each_atom's_nearest_in_the_slab_ang": ["O 2.27, H 2.33", "H 2.22"], "heights_over_the_clean_slab's_highest_atom_but_H_ang": [0.67, 2.3], "largest_move_of_a_slab_atom_but_H_ang": 0.44, "bader_charge_e": 0.14, "atoms'_Hirshfeld_moments_muB": [1.8, 2.1], "moment_of_the_cell_muB": 4.0, "highest_filled_and_lowest_empty_level_on_the_mesh_from_the_vacuum_eV": [-5.12, -4.02], "binding_within_the_cluster_lifted_off_and_frozen_eV": 2.48, "binding_of_that_frozen_cluster_to_the_slab_eV": 1.28, "distance_to_its_periodic_image_ang": 11.8, "atoms_from_its_middle_ang": ["Rh 0.61 -0.46 -0.81", "Rh -0.61 0.46 0.81"], "nearest_slab_atoms_ang": ["H -1.24 1.51 -1.04", "O 2.44 -1.41 -1.76", "H 1.62 1.62 -1.03", "O -0.67 -0.20 -3.19", "H 3.33 -1.20 -1.46", "O -1.45 2.03 -1.88", "O 2.32 2.26 -1.30", "O 0.71 -2.34 -3.50", "Si 2.27 -2.03 -3.29"]}, "reacted": {"shape": "a line", "distances_between_neighbours_ang": [2.25], "each_atom's_nearest_in_the_slab_ang": ["H 1.55, O 2.27", "O 1.96, O 2.11"], "heights_over_the_clean_slab's_highest_atom_but_H_ang": [1.01, 0.2], "slab_bonds_parted": {"H–O": 1}, "largest_move_of_a_slab_atom_but_H_ang": 0.48, "bader_charge_e": 0.7, "atoms'_Hirshfeld_moments_muB": [1.0, 0.9], "moment_of_the_cell_muB": 2.0, "highest_filled_and_lowest_empty_level_on_the_mesh_from_the_vacuum_eV": [-4.48, -3.51], "distance_to_its_periodic_image_ang": 10.8, "atoms_from_its_middle_ang": ["Rh -1.05 0.02 0.40", "Rh 1.05 -0.02 -0.40"], "nearest_slab_atoms_ang": ["H -0.48 -0.98 1.45", "O 1.53 -1.87 -0.80", "O 1.15 2.09 -0.48", "O -2.40 1.35 -0.85", "H 1.57 2.57 0.24", "H -2.44 2.28 -0.61", "Si 1.13 -2.26 -2.30", "O 1.44 1.55 -3.11", "Si 1.23 2.72 -2.02", "O 3.56 0.29 -2.34", "O -1.81 -0.41 -2.66", "H 3.80 -1.66 -0.37", "O 1.57 -1.12 -3.41", "Si 2.38 0.26 -3.45", "Si -2.67 0.91 -2.42"]}}, "states_in_HSE06+D3(BJ)": {"flat": {"moment_of_the_cell_muB": 2.0, "highest_filled_and_lowest_empty_level_on_the_mesh_from_the_vacuum_eV": [-4.63, -2.5]}, "heaped": {"moment_of_the_cell_muB": 4.0, "highest_filled_and_lowest_empty_level_on_the_mesh_from_the_vacuum_eV": [-5.39, -3.43]}, "clean slab": {"band_edges_from_the_vacuum_on_a_2x2_mesh_through_Gamma_eV": [-9.17, -1.4]}, "D3's_part_of_heaped_less_flat_which_can_jump_with_coordination_eV": 0.11}, "lone_adatom": {"binding_against_the_free_atom_eV": {"r²SCAN+rVV10": 1.27, "PBEsol": 1.84, "rev-vdW-DF2": 1.43, "HSE06+D3(BJ)": 0.99}, "in_r²SCAN+rVV10": {"each_atom's_nearest_in_the_slab_ang": ["H 1.94, O 2.20, O 2.29, O 2.39"], "heights_over_the_clean_slab's_highest_atom_but_H_ang": [0.27], "largest_move_of_a_slab_atom_but_H_ang": 0.42, "bader_charge_e": 0.1, "atoms'_Hirshfeld_moments_muB": [1.0], "moment_of_the_cell_muB": 1.0, "highest_filled_and_lowest_empty_level_on_the_mesh_from_the_vacuum_eV": [-3.92, -2.16]}}, "free_atom's_unpaired_electrons": {"r²SCAN+rVV10": 3.0, "PBEsol": 3.0, "rev-vdW-DF2": 3.0, "HSE06+D3(BJ)": 3.0}, "bulk_metal_cohesive_energy_eV": {"r²SCAN+rVV10": 5.79, "PBEsol": 6.67, "rev-vdW-DF2": 6.11}, "clean_slab_in_r²SCAN+rVV10": {"band_edges_from_the_vacuum_on_a_2x2_mesh_through_Gamma_eV": [-8.31, -1.59]}, "notes_on_the_results": {"doubts": ["Under the lone adatom, a slab atom over 4.5 Å away moved by 1.4 Å, so its energy may include a change of the surface itself.", "The lone adatom is only metastable. A separate search found one that stretches or opens a bond of the surface, and is more strongly bound by 0.80 eV in PBEsol (30% of its binding), 0.88 eV in rev-vdW-DF2 (38% of its binding) and 0.94 eV in r²SCAN+rVV10 (42% of its binding).", "With 2 Rh a reacted structure lies lower in r²SCAN+rVV10, so the intact ones that the energies use are only metastable."]}, "run_times": ["relaxations with a learned potential, and not DFT, 6 runs (113 to 114 atoms): 1 to 15 s each on one shared H100.", "search for a cluster's structures on the learned potential PET-MAD-S v1.6.0, 2 runs (113 to 114 atoms): 409 to 1,272 s each on 8 vCPUs (AMD EPYC).", "search for a cluster's structures on the learned potential PET-OMat-S v1.0.0, 2 runs (113 to 114 atoms): 576 to 1,336 s each on 8 vCPUs (AMD EPYC).", "r²SCAN+rVV10 points of a first look at a cluster, in the DFT code, 15 runs (113 to 114 atoms): 156 to 786 s each on 8 vCPUs (AMD EPYC).", "r²SCAN+rVV10 points of a first look at a cluster (first steps chosen on PET-MAD-S v1.6.0, corrected to them), in the DFT code, 5 runs (113 to 114 atoms): 205 to 611 s each on 8 vCPUs (AMD EPYC).", "r²SCAN+rVV10 points of a first look at a cluster (first steps chosen on PET-OMat-S v1.0.0, corrected to them), in the DFT code, 6 runs (113 to 114 atoms): 241 to 391 s each on 8 vCPUs (AMD EPYC, Intel Xeon).", "r²SCAN+rVV10 points that relax a cluster (first steps chosen on PET-MAD-S v1.6.0, corrected to them), in the DFT code, 3 runs (113 to 114 atoms): 185 to 292 s each on 8 vCPUs (AMD EPYC).", "r²SCAN+rVV10 points that relax a cluster (first steps chosen on PET-OMat-S v1.0.0, corrected to them), in the DFT code, 2 runs (114 atoms): 838 to 1,051 s each on 8 vCPUs (AMD EPYC, Intel Xeon).", "r²SCAN+rVV10 points that relax a cluster, in the DFT code, 7 runs (113 to 114 atoms): 199 to 485 s each on 8 vCPUs (AMD EPYC, Intel Xeon).", "r²SCAN+rVV10 points that relax a cluster, with the search for lower states (first steps chosen on PET-MAD-S v1.6.0, corrected to them), in the DFT code (114 atoms): 916 s on 16 vCPUs (AMD EPYC).", "r²SCAN+rVV10 points that relax a cluster, with the search for lower states, in the DFT code, 3 runs (113 to 114 atoms): 483 to 820 s each on 16 vCPUs (AMD EPYC).", "r²SCAN+rVV10 points that relax a cluster, with the search for lower states (first steps chosen on PET-OMat-S v1.0.0, corrected to them), in the DFT code (114 atoms): 951 s on 16 vCPUs (Intel Xeon).", "PBEsol points that relax a cluster, with the search for lower states (first steps chosen on PET-MAD-S v1.6.0, corrected to them), in the DFT code (114 atoms): 671 s on 16 vCPUs (AMD EPYC).", "rev-vdW-DF2 points that relax a cluster, with the search for lower states (first steps chosen on PET-MAD-S v1.6.0, corrected to them), in the DFT code (114 atoms): 517 s on 16 vCPUs (Intel Xeon).", "HSE06+D3(BJ) single point of a cluster on its slab, with the search for lower states, in the DFT code, 3 runs (113 to 114 atoms): 44 to 96 s each on one H200.", "r²SCAN+rVV10 single points of a cluster lifted off its slab, with the search for lower states, in the DFT code, 2 runs (2 atoms): 148 to 353 s each on 8 vCPUs (AMD EPYC, Intel Xeon).", "PBEsol points that relax a cluster, with the search for lower states, in the DFT code, 2 runs (113 to 114 atoms): 297 to 310 s each on 16 vCPUs (AMD EPYC, Intel Xeon).", "rev-vdW-DF2 points that relax a cluster, with the search for lower states, in the DFT code, 2 runs (113 to 114 atoms): 268 to 553 s each on 16 vCPUs (AMD EPYC, Intel Xeon).", "r²SCAN+rVV10 relaxation of a clean slab (112 atoms): 195 s on 16 vCPUs (AMD EPYC).", "test of whether clusters break a slab's bonds, on the learned potential PET-MAD-S v1.6.0 (116 atoms): 798 s on 4 vCPUs (AMD EPYC).", "test of whether clusters break a slab's bonds, on the learned potential PET-OMat-S v1.0.0 (116 atoms): 336 s on 4 vCPUs (AMD EPYC).", "drawing of a cluster's random starts, 14 runs (113 to 118 atoms): 2 to 3 s each on 4 vCPUs (AMD EPYC, Intel Xeon).", "PBEsol relaxation of a clean slab, 2 runs (112 atoms): 44 to 84 s each on 16 vCPUs (AMD EPYC).", "rev-vdW-DF2 relaxation of a clean slab, 2 runs (112 atoms): 49 to 113 s each on 16 vCPUs (AMD EPYC).", "r²SCAN+rVV10 single point of a clean slab, with the search for lower states, in the DFT code (112 atoms): 94 s on 16 vCPUs (AMD EPYC).", "r²SCAN+rVV10 states of a free atom in the DFT code (1 atoms): 56 s on 8 vCPUs (AMD EPYC).", "r²SCAN+rVV10 relaxation of a bulk metal in the DFT code (1 atoms): 12 s on 8 vCPUs (AMD EPYC).", "r²SCAN+rVV10 single point of a clean slab, for its band edges, in the DFT code (112 atoms): 8 s on one H200.", "PBEsol single point of a clean slab, with the search for lower states, in the DFT code (112 atoms): 57 s on 16 vCPUs (AMD EPYC).", "PBEsol states of a free atom in the DFT code (1 atoms): 18 s on 8 vCPUs (AMD EPYC).", "PBEsol relaxation of a bulk metal in the DFT code (1 atoms): 8 s on 8 vCPUs (AMD EPYC).", "rev-vdW-DF2 single point of a clean slab, with the search for lower states, in the DFT code (112 atoms): 94 s on 16 vCPUs (AMD EPYC).", "rev-vdW-DF2 states of a free atom in the DFT code (1 atoms): 38 s on 8 vCPUs (AMD EPYC).", "rev-vdW-DF2 relaxation of a bulk metal in the DFT code (1 atoms): 8 s on 8 vCPUs (AMD EPYC).", "HSE06+D3(BJ) single point of a clean slab, with the search for lower states, in the DFT code (112 atoms): 38 s on one H200.", "HSE06+D3(BJ) states of a free atom in the DFT code (1 atoms): 57 s on 8 vCPUs (AMD EPYC).", "HSE06+D3(BJ) single point of a clean slab, for its band edges, in the DFT code (112 atoms): 12 s on one H200."]}